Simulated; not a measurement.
{"formula": "Rb4ScSbCl12", "space_group": "P4/mmm", "property": "band gap", "method": {"name": "HSE06, without phonons or spin–orbit coupling, but for the values that name the coupling", "program": "dft", "known_error": "In our tests on 31 oxides and halides of Zn, Cd, Ga, In, Ge, Sn or Sb, HSE06's gap was nearly always narrower than the measured one, by 0.55 eV on average."}, "notes": ["Whether the gap is direct is left open, since the calculated cell is nearly 4 copies of a smaller one, whose bands it folds together.", "The change that spin–orbit coupling makes to the gap is from HSE06 made self-consistent with it."], "values": {"band_gap_eV": 2.16, "gap_type": null, "least_direct_gap_eV": null, "band_gap_with_spin_orbit_eV": 2.16}, "structure": {"cell": {"a": 7.112, "c": 9.903}, "sites": [["Rb", "4i", 0, 0.5, 0.2247], ["Sc", "1a", 0, 0, 0], ["Sb", "1d", 0.5, 0.5, 0.5], ["Cl", "2g", 0, 0, 0.252], ["Cl", "2h", 0.5, 0.5, 0.259], ["Cl", "4j", 0.2466, 0.2466, 0], ["Cl", "4k", 0.262, 0.262, 0.5]], "relaxed_in": "r²SCAN+rVV10", "starting_structure": "a guess, made by putting other elements into another crystal's structure, and relaxing or resizing it with learned potentials"}, "ground_state": {"method": "r²SCAN+rVV10", "program": "dft", "energy_above_hull_meV_per_atom": 0, "band_gap_eV": 1.34, "band_gap_with_spin_orbit_eV": 1.34, "magnetic_order": "none"}, "run_times": {"this_property": ["HSE06 single point (18 atoms, 32 k-points): 19 s on 32 vCPUs (Intel Xeon).", "HSE06 single point (18 atoms, 8 k-points): 17 s on 16 vCPUs (Intel Xeon).", "HSE06+SOC single point (18 atoms, 8 k-points): 91 s on 16 vCPUs (Intel Xeon).", "Together these used 39 vCPU-minutes."]}}